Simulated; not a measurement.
{"formula": "MnPdAs6", "space_group": "C2/m", "property": "Bader charges", "method": {"name": "r²SCAN, with Bader's analysis of the density", "program": "our DFT code", "known_error": "In our tests on over 100 crystals, our DFT code's and VASP's mean charges of an element differed by 0.01 e in the median, and by about 0.3 e at most, in perchlorates, where our DFT code's match a calculation with all the electrons."}, "notes": ["Sites are numbered by element in the order of the structure's list, and are given only where an element's atoms differ by 0.05 e or more.", "A Bader charge is not an oxidation state: in a salt it's usually smaller, and in an alloy it also counts how the atoms share the space.", "Our own script averages the atoms' charges, and gives any maximum of the density on a bond between two like atoms of a non-metal or metalloid to those atoms.", "Electrons between the atoms, as in an electride, count as an atom's unless the density has a maximum there.", "The remaining notes are on the crystal's structure and ground state.", "r²SCAN can give a metal moments that are too large, or that the real one lacks, and can choose the wrong order."], "structure": {"cell": {"a": 12.153, "b": 8.597, "c": 8.597, "beta": 134.93}, "sites": [["Mn", "4e", 0.25, 0.25, 0], ["Pd", "4f", 0.25, 0.25, 0.5], ["As", "4i", 0.1459, 0, 0.2888], ["As", "4i", 0.1522, 0, 0.0057], ["As", "8j", 0.0046, 0.3554, 0.8552], ["As", "8j", 0.1447, 0.149, 0.6494]], "relaxed_in": "r²SCAN", "starting_structure": "a guess, made by putting other elements into another crystal's structure, and relaxing or resizing it with learned potentials"}, "values": {"mean_charges_e": {"Mn": 0.77, "Pd": -0.11, "As": -0.11}, "charges_of_unlike_sites_e": {"As1": 0.07, "As2": -0.29, "As3": -0.11, "As4": -0.11}, "mean_basin_volumes_Å3": {"Mn": 11.6, "Pd": 17.8, "As": 21.4}}, "ground_state": {"method": "r²SCAN", "program": "our DFT code", "energy_above_hull_meV_per_atom": 35, "magnetic_order": "antiferromagnetic"}, "run_times": {"this_property": ["Our DFT code, r²SCAN single point with Bader charges (16 atoms, 256 k-points, spin-polarised): 2.6 min on 16 vCPUs (AMD EPYC)."]}}